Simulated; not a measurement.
{"series": "Pairs of Ge on a site of Zr with a defect on a site of Zr in monoclinic ZrO2, at the charge -4", "what_changes": "the partner", "about": "These values are gathered from the members' own records, and the series may have further members that aren't given here. A pair of members is compared in the methods that have both. The methods disagree on it if two put it in opposite orders, each by more than any stated margin, and it's otherwise too close to tell if one is within that margin. Signs are counted likewise. A percentage is null where the mean size is within the margin. Agreement between methods doesn't show that they're right.", "quantities": [{"quantity": "the relaxation volume with the Fermi level tied to the valence band's edge, in Å³", "methods_and_checks": ["Plane-wave PAW DFT, from supercells' stresses, with each method on its own lattice. Against measurements, and as a share of their mean size, HSE06 missed the volumes of 12 dopants in Si, Ge, GaAs and diamond by 20% on average, the pressure shifts of 16 levels in Si, Ge, GaAs and InP by 19%, and the traceless dipoles of 6 defects in Si and diamond by 26%, with every clear sign right. Most of those levels' shifts are largely the band's own. No other host was checked, and so no oxide or nitride."], "members": [{"member": "Ca on a site of Zr", "note": "In the search this pair lay above its separated parts at every Fermi level, so it isn't bound, and would last only while they can't move.", "HSE06": 17.4, "DD-r²SCAN": 22.2, "r²SCAN": 21.5}, {"member": "Mg on a site of Zr", "note": "In the search this pair lay above its separated parts at every Fermi level, so it isn't bound, and would last only while they can't move.", "HSE06": 11.1, "DD-r²SCAN": 16.6, "r²SCAN": 15.8}, {"member": "Sr on a site of Zr", "note": "In the search this pair lay above its separated parts at every Fermi level, so it isn't bound, and would last only while they can't move.", "HSE06": 22.7, "DD-r²SCAN": 27.1, "r²SCAN": 26.6}], "agreement": {"margin": 0.7, "all methods": {"on_each_member's_sign": {"agree": 3, "disagree": 0}, "on_each_pair's_order": {"agree": 3, "disagree": 0}}, "DD-r²SCAN against HSE06": {"on_each_member's_sign": {"agree": 3, "disagree": 0}, "on_each_pair's_order": {"agree": 3, "disagree": 0}, "mean_difference": 4.9, "mean_absolute_difference_as_percent_of_the_mean_size": 28.7, "mean_absolute_difference_in_changes_between_members_as_percent_of_their_mean_size": 9.5}, "r²SCAN against HSE06": {"on_each_member's_sign": {"agree": 3, "disagree": 0}, "on_each_pair's_order": {"agree": 3, "disagree": 0}, "mean_difference": 4.23, "mean_absolute_difference_as_percent_of_the_mean_size": 24.8, "mean_absolute_difference_in_changes_between_members_as_percent_of_their_mean_size": 6.9}}}]}